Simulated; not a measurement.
{"material": "Pm-3m LuMg(110) on Pnma YAlO₃(100)", "family": "metals on semiconductors and insulators", "design": {"substrate": "YAlO3", "film": "LuMg", "fit": 1}, "method": "One abrupt interface between two stoichiometric slabs in vacuum, at 0 K, with the film strained to the substrate. Indices are on the axes of each space group's standard setting. Each crystal was relaxed beforehand in r²SCAN+rVV10 in VASP. The learned potential PET-MAD ranked its faces and endings, and with D3 chose the arrangement, and but for magnetic metals and some other magnets set the film's thinning and inner displacements and each slab's far face, which DFT holds as they are. r²SCAN+rVV10 in our DFT code (PAW, 480 eV, dipole correction) relaxed up to 6 Å on each side of the interface, and the same atoms of each slab alone, for up to three pairs of endings. The values are those of the pair with the highest work of separation less the cost of its two cuts, which is the potential's less what the bare slabs gain in DFT. Band edges are those of the unstrained bulk crystals in HSE06, plus any spin–orbit shift from r²SCAN in VASP, lined up by the atoms' potentials in each slab's middle, and followed to the interface along any field there.", "check_against_measurements": {"summary": "The barriers were compared with published measurements on 249 pairs, whatever face was measured and with a pair's two barriers related by its measured gap, and were 0.45 eV off for electrons and 0.53 for holes (root mean square), with the largest misses on wide gaps. Their differences between two substrates under one metal beat predicting none, though for electrons only narrowly without the gaps of over 5 eV, but those between two metals on one substrate didn't: they were 0.44 eV off against 0.38, though 70% of those measured at 0.2 eV or more had the right sign. The works were compared with those of 62 pairs, mostly from liquid drops on ceramics or glass and then raised by 28% (the median by which the solid metals' calculated surface energies exceed their liquids' measured surface tensions), and were 0.76 J/m² too high on average, most of all on nitrides, SiC and diamond, and their differences were worse than predicting none (1.04 against 0.54 J/m²). The dipole is unchecked. Where two metals' barriers were calculated to differ by 0.65 eV or more, the measured difference was typically a third of that, so a ranking of metals is the calculation's, and may not hold in real contacts. The 25 electron barriers that were calculated at 0.6 eV or less, with 1.5 eV or more for holes, were 0.5 eV too low on average. About a fifth of the library was added after this comparison: most of its magnets, ordered alloys and semimetals, every crystal of over 24 atoms, and those with Pr, Nd or a noble gas. Eleven electron barriers with those metals, seven of them Cr's, were then 0.77 eV off, or 0.43 without Cr on BN, which was 2.2 eV too low. Three more were stopped unfinished.", "properties": {"electron barrier": {"bar": "missed, with an error in a change of substrate of 0.63 eV, against a bar of 0.40 and 1.31 for predicting no change", "least_change_taken_as_resolved": "0.65 eV"}, "hole barrier": {"bar": "missed, with an error in a change of substrate of 0.80 eV, against a bar of 0.40 and 1.71 for predicting no change", "least_change_taken_as_resolved": "0.8 eV"}}, "failed": {"a barrier's change between two metals on one substrate": "an error of 0.44 eV, against a bar of 0.40 and 0.38 for predicting no change", "work of separation": "an error in a change of 1.04 J/m², against a bar of 0.45 and 0.54 for predicting no change"}}, "known_limit": "Against measurements of liquid metals on crystals with a gap, this method's works of separation did worse than predicting no change. They are those of ideal, clean faces, and can be many times the measured ones, above all on diamond, SiC and nitrides. Where our DFT code holds a lanthanide's 4f shell in the core, it uses pslibrary's PAW files with an added f projector. That projector was set by agreement with VASP, so a repeat in VASP isn't wholly independent.", "warnings": ["The 4f electrons of Lu are held in the core, as for a trivalent atom, by pslibrary's PAW files with an added f projector that was set by agreement with VASP.", "Nothing tests how far the two crystals would react in time, or whether this interface could be grown. Other faces, endings or oxygen contents can give very different values."], "substrate": {"formula": "YAlO3", "space_group": "Pnma", "lattice_lengths_A": [5.308, 7.359, 5.168], "face": "(100)", "cells_in_the_ending": 1, "outer_planes_before_relaxing": "O₂, YAl₂O at 1.0 Å, YO at 1.3 Å, O₂ at 2.2 Å", "on_the_relaxed_bare_face": "each element's outermost atom lies at a depth of 0.0 Å for O, 0.6 Å for Y and 1.0 Å for Al", "hse06_gap_eV": 7.36, "r2scan_rvv10_gap_without_spin_orbit_coupling_eV": 6.24, "spin_orbit_coupling_included": true, "bare_ionisation_energy_eV": 7.95, "bare_electron_affinity_eV": 0.59}, "film": {"formula": "LuMg", "space_group": "Pm-3m", "lattice_lengths_A": [3.71, 3.71, 3.71], "face": "(110)", "cells_in_the_ending": 1, "outer_planes_before_relaxing": "LuMg, LuMg at 2.6 Å", "on_the_relaxed_bare_face": "each element's outermost atom lies at a depth of 0.0 Å for Mg and 0.4 Å for Lu", "note": "The lattice lengths are the unstrained crystal's, and the bare levels the strained film's.", "bare_work_function_eV": 3.95}, "fit": "2 cells of LuMg(110) on 1 of YAlO₃(100), with [1-10] along [001], in 38.0 Å² and 90 atoms; the film is strained by −0.8% and −1.5% in the plane and +0.5% along its normal", "values": {"electron_barrier_eV": 2.17, "hole_barrier_eV": 5.19, "work_of_separation_J_per_m2": 2.39, "shortest_distance_across_A": 2.12, "interface_dipole_eV": 1.19}, "standard_errors": {}, "definitions": {"electron_barrier_eV": "The substrate's conduction edge less the Fermi level.", "hole_barrier_eV": "The Fermi level less the substrate's valence edge.", "work_of_separation_J_per_m2": "The energy to part the interface into two relaxed slabs, with the film still strained.", "shortest_distance_across_A": "The shortest distance between an atom of the substrate and one of the film.", "interface_dipole_eV": "How far joining raises the film's levels against the substrate's, from where a common vacuum level puts them."}, "search": ["the learned potential PET-MAD, with D3's dispersion, relaxed 32 placings, and has a work of separation of 2.44 J/m² for this one", "YAlO₃ ends, before relaxing and in one cell of its face, in O₂, YAl₂O at 1.0 Å, YO at 1.3 Å, O₂ at 2.2 Å", "LuMg ends, before relaxing and in one cell of its face, in LuMg, LuMg at 2.6 Å"], "other_endings": [], "bonding": "shortest distance across 2.12 Å (Mg–O, the film's atom first); contacts within 1.17 times their covalent radii and 0.7 Å of both atoms' shortest: Mg–O 5.3 per nm² at 2.12 Å, Lu–O 15.8 per nm² at 2.30–2.75 Å, Lu–Al 10.5 per nm² at 2.99–3.08 Å", "structure": {"cell_A": [[5.168, 0.0, 0.0], [0.0, 7.359, 0.0], [0.0, 0.0, 43.2]], "symbols": "O O Y O Al Al O Y O O O O Y O Al Al O Y O O O O Y O Al Al O Y O O O O Y O Al Al O Y O O O O Y O Al Al O Y O O O O Y O Al Al O Y O O O O Y O Al Al O Y O O Lu Mg Lu Mg Lu Mg Lu Mg Lu Mg Lu Mg Lu Mg Lu Mg Lu Mg Lu Mg", "substrate_atoms": 70, "positions_from_the_learned_potential_A": [[3.52, 3.56, 6.66], [3.52, 0.12, 6.66], [2.73, 5.52, 7.31], [0.43, 1.84, 7.38], [5.05, 0.09, 7.66], [5.05, 3.59, 7.66], [4.95, 5.52, 7.58], [2.62, 1.84, 7.74], [1.5, 3.98, 8.62], [1.5, 7.06, 8.62], [4.13, 3.37, 9.21], [4.13, 0.31, 9.22], [0.12, 5.52, 9.93], [2.15, 1.84, 10.1], [2.58, 0.02, 10.21], [2.58, 3.66, 10.22], [3.01, 5.52, 10.3], [5.12, 1.84, 10.54], [1.08, 4.01, 11.34], [1.08, 7.03, 11.34], [3.65, 3.36, 11.8], [3.65, 0.32, 11.8], [2.52, 5.52, 12.62], [0.43, 1.84, 12.78], [0.0, 0.0, 12.9], [0.0, 3.68, 12.9], [4.74, 5.52, 13.01], [2.64, 1.84, 13.17], [1.52, 4.0, 13.99], [1.52, 7.04, 13.99], [4.1, 3.36, 14.45], [4.1, 0.32, 14.45], [0.06, 5.52, 15.27], [2.15, 1.84, 15.44], [2.58, 0.0, 15.55], [2.58, 3.68, 15.55], [3.01, 5.52, 15.66], [5.11, 1.84, 15.83], [1.07, 4.0, 16.65], [1.07, 7.04, 16.65], [3.65, 3.36, 17.11], [3.65, 0.32, 17.11], [2.52, 5.52, 17.93], [0.43, 1.84, 18.09], [0.0, 0.0, 18.2], [0.0, 3.68, 18.2], [4.74, 5.52, 18.31], [2.64, 1.84, 18.48], [1.51, 4.0, 19.32], [1.51, 7.04, 19.32], [4.1, 3.36, 19.77], [4.1, 0.32, 19.77], [0.06, 5.52, 20.59], [2.17, 1.84, 20.79], [2.58, 7.34, 20.85], [2.58, 3.7, 20.85], [3.0, 5.52, 21.0], [5.11, 1.84, 21.13], [1.07, 3.97, 21.98], [1.07, 7.07, 21.98], [3.66, 3.4, 22.41], [3.65, 0.29, 22.42], [2.5, 5.52, 23.28], [0.31, 1.84, 23.5], [5.11, 7.32, 23.54], [5.11, 3.72, 23.54], [4.8, 5.52, 23.61], [2.58, 1.84, 23.61], [1.45, 3.89, 24.65], [1.45, 7.15, 24.65], [0.25, 1.84, 36.3], [2.83, 3.68, 36.54], [2.84, 1.84, 33.92], [0.26, 3.68, 33.78], [0.26, 1.84, 31.24], [2.85, 3.68, 31.24], [2.85, 1.84, 28.66], [0.29, 3.68, 28.6], [0.22, 1.84, 25.94], [2.92, 3.68, 26.14], [0.25, 5.52, 36.3], [2.83, 7.36, 36.54], [2.84, 5.52, 33.92], [0.26, 7.36, 33.78], [0.26, 5.52, 31.24], [2.85, 0.0, 31.24], [2.87, 5.52, 28.68], [0.29, 7.35, 28.6], [0.3, 5.52, 25.93], [2.92, 7.35, 26.14]], "relaxed_positions_A": [[3.52, 3.56, 6.66], [3.52, 0.12, 6.66], [2.73, 5.52, 7.31], [0.43, 1.84, 7.38], [5.05, 0.09, 7.66], [5.05, 3.59, 7.66], [4.95, 5.52, 7.58], [2.62, 1.84, 7.74], [1.5, 3.98, 8.62], [1.5, 7.06, 8.62], [4.13, 3.37, 9.21], [4.13, 0.31, 9.22], [0.12, 5.52, 9.93], [2.15, 1.84, 10.1], [2.58, 0.02, 10.21], [2.58, 3.66, 10.22], [3.01, 5.52, 10.3], [5.12, 1.84, 10.54], [1.08, 4.01, 11.34], [1.08, 7.03, 11.34], [3.65, 3.36, 11.8], [3.65, 0.32, 11.8], [2.52, 5.52, 12.62], [0.43, 1.84, 12.78], [0.0, 0.0, 12.9], [0.0, 3.68, 12.9], [4.74, 5.52, 13.01], [2.64, 1.84, 13.17], [1.52, 4.0, 13.99], [1.52, 7.04, 13.99], [4.1, 3.36, 14.45], [4.1, 0.32, 14.45], [0.06, 5.52, 15.27], [2.15, 1.84, 15.44], [2.58, 0.0, 15.55], [2.58, 3.68, 15.55], [3.01, 5.52, 15.66], [5.11, 1.84, 15.83], [1.07, 4.0, 16.65], [1.07, 7.04, 16.65], [3.65, 3.36, 17.11], [3.65, 0.32, 17.11], [2.52, 5.52, 17.93], [0.43, 1.84, 18.09], [0.0, 0.0, 18.2], [0.0, 3.68, 18.2], [4.74, 5.52, 18.31], [2.64, 1.84, 18.48], [1.52, 4.01, 19.3], [1.52, 7.03, 19.3], [4.1, 3.36, 19.76], [4.1, 0.32, 19.76], [0.06, 5.52, 20.6], [2.16, 1.84, 20.75], [2.58, 7.35, 20.86], [2.58, 3.69, 20.86], [3.01, 5.52, 21.0], [5.11, 1.84, 21.13], [1.07, 3.95, 21.95], [1.07, 7.08, 21.95], [3.66, 3.36, 22.39], [3.66, 0.32, 22.39], [2.56, 5.52, 23.34], [0.34, 1.84, 23.52], [5.15, 7.32, 23.47], [5.15, 3.71, 23.47], [4.8, 5.52, 23.55], [2.64, 1.84, 23.71], [1.41, 3.93, 24.65], [1.41, 7.11, 24.65], [0.2, 1.84, 36.44], [2.78, 3.68, 36.68], [2.79, 1.84, 34.05], [0.21, 3.68, 33.91], [0.21, 1.84, 31.38], [2.8, 3.68, 31.38], [2.78, 1.84, 28.74], [0.2, 3.69, 28.63], [0.14, 1.84, 25.91], [2.83, 3.73, 26.21], [0.2, 5.52, 36.44], [2.78, 7.36, 36.68], [2.79, 5.52, 34.05], [0.21, 7.36, 33.91], [0.21, 5.52, 31.38], [2.8, -0.0, 31.38], [2.79, 5.52, 28.79], [0.2, 7.35, 28.63], [0.24, 5.52, 25.83], [2.83, 7.31, 26.21]], "largest_force_eV_per_A": 0.059}, "run_times": ["structure search with the learned potential PET-MAD and D3 (90 atoms): 227 s on 16 vCPUs (AMD EPYC).", "r²SCAN+rVV10 potentials and edges of a bulk crystal in our DFT code (20 atoms): 11 s on 16 vCPUs (AMD EPYC).", "HSE06 band edges of a bulk crystal in our DFT code (20 atoms): 8 s on 16 vCPUs (AMD EPYC).", "r²SCAN+rVV10 relaxation of a slab in our DFT code, 2 runs (20 to 90 atoms): 57 to 1,739 s each on 16 vCPUs (Intel Xeon).", "r²SCAN+rVV10 single point of a slab in our DFT code, 2 runs (20 to 90 atoms): 37 to 393 s each on 16 vCPUs (Intel Xeon).", "r²SCAN+rVV10 relaxation of a slab in our DFT code (70 atoms): 67 s on 16 vCPUs (Intel Xeon).", "r²SCAN+rVV10 single point of a slab in our DFT code (70 atoms): 65 s on 16 vCPUs (Intel Xeon)."]}